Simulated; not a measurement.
{"property": "nucleation of a metal on a surface: a small cluster, flat against heaped", "metal": "Mg", "atoms": 2, "substrate": "bare TaC(100)", "series": ["Mg clusters on bare TaC(100), by the number of atoms", "Clusters of 2 atoms on bare TaC(100), by the metal", "Clusters of 2 Mg atoms, by the substrate"], "slab": "The slab was cut from the bulk crystal, with 4 atomic layers. The lowest 2 are held at the bulk's places. Its cell has 104 atoms. ", "method": "Plane-wave PAW DFT, with a dipole correction, a 3×3 k-mesh and 0.15 eV of Gaussian smearing, from which the energies are extrapolated to none. r²SCAN+rVV10 (cutoff 450 eV) chose the structures. RPBE (420 eV) and PBEsol (420 eV) relaxed those again wherever they give a value, with no wider search. All are on r²SCAN+rVV10's lattice. In the DFT code each final energy had a search for lower electronic states with collinear spins, which doesn't try every magnetic order. There is no spin–orbit, zero-point or thermal term, and no vibrations were calculated. The free atom is in each method's lowest state, which needn't be the real atom's.", "search": "The learned potentials PET-MAD-S v1.6.0 and PET-OMat-S v1.0.0 (with D3) and a third one relaxed 350 random, grown and altered starts, and any that split or came within 4.3 Å of its periodic image was dropped. r²SCAN+rVV10 at 450 eV on a 2×2 k-mesh shifted off Γ began to relax 11 of their low structures, and went on with 5, of which 1 had the full settings. A potential also chose some of the relaxations' steps, but every structure here ends on DFT's own forces (at most 0.06 eV/Å, or 0.08 in the other relaxed methods).", "definitions": "A cluster is heaped if an atom sits on top of others, or stands over 1.2 Å above one and clearly further from the slab, so an upright one counts. Any other is called flat, and can be tilted, puckered or even three-dimensional. Either may be a saddle. One under which a bond of the slab has parted counts apart, as reacted. Reactions, alloying and defects weren't searched for. But for their difference, the energies are of the lower of flat and heaped, and a positive binding is a gain.", "known_errors": "This method missed our own marks against measurements. In r²SCAN+rVV10, dimers' binding on metals had a median error of 47% (0.09 eV; always guessing the measured median gives 34%), too strong in 6 of 14, with the right sign in 10 of 11 changes over 0.1 eV. Lone atoms' binding, nearly all on metals, had a median error of 26% (0.53 eV; always guessing the measured median gives 15%), too strong in 21 of 26, with the right sign in 48 of 62 changes over 0.1 eV. Whether the flat cluster of six is the lower gave the observed wetting in 50 of 59 pairs, and wrongly said 'wets' in 9 and 'does not wet' in 0, while guessing that metals alone are wetted gets 50. No nitride, silica or passivated face was among these. A search of twice the effort from another seed, on 25 random pairs of this sort, ended over 0.1 eV lower for 8 of 129 structures and as much higher for 1 (by at most 1.2 eV, or 11% of that one's binding against free atoms). It found 6 forms that the first hadn't, and missed 3. With a denser mesh (and a metal one layer thicker) or a wider sheet, the binding per atom of 12 clusters of four against free atoms moved by at most 0.09 eV (2%). Heaped less flat moved by at most 0.11 eV (10% of its mean size), but for one case whose new search missed the lowest heap, by 2.0 eV.", "energies_eV": {"binding per atom, against lone adatoms": {"r²SCAN+rVV10": 0.36, "RPBE": 0.32, "PBEsol": 0.32}, "binding of the last atom, against a lone adatom": {"r²SCAN+rVV10": 0.72, "RPBE": 0.63, "PBEsol": 0.64}, "energy per atom over the bulk metal": {"r²SCAN+rVV10": 0.18, "RPBE": 0.36, "PBEsol": 0.18}, "binding per atom, against free atoms": {"r²SCAN+rVV10": 1.64, "RPBE": 0.98, "PBEsol": 1.53}}, "agreement_on_the_sign": {"binding per atom, against lone adatoms": "all 3 methods agree"}, "forms_not_found": {"heaped": "Of the heaped structures that r²SCAN+rVV10 followed, 3 became flat."}, "structures_in_r²SCAN+rVV10": {"surface_cell_ang": [[11.35, 0.0], [0.0, 11.35]], "flat": {"shape": "a line", "raised_atoms": 0, "distances_between_neighbours_ang": [3.02], "each_atom's_nearest_in_the_slab_ang": ["C 2.18", "C 2.18"], "heights_over_the_clean_slab's_highest_atom_but_H_ang": [2.13, 2.13], "largest_move_of_a_slab_atom_but_H_ang": 0.07, "atoms'_Hirshfeld_moments_muB": [0.0, 0.0], "moment_of_the_cell_muB": 0.0, "work_function_eV": 3.75, "binding_within_the_cluster_lifted_off_and_frozen_eV": 0.03, "binding_of_that_frozen_cluster_to_the_slab_eV": 3.24, "distance_to_its_periodic_image_ang": 9.0, "atoms_from_its_middle_ang": ["Mg 0.84 1.25 0.00", "Mg -0.84 -1.25 0.00"], "nearest_slab_atoms_ang": ["C 0.87 1.31 -2.17", "C -0.87 -1.31 -2.17", "Ta -1.34 0.89 -2.26", "Ta 1.34 -0.89 -2.26", "Ta 3.07 1.75 -2.25", "Ta -3.07 -1.75 -2.25", "Ta 0.43 3.51 -2.26", "Ta -0.43 -3.51 -2.26"]}}, "lone_adatom": {"binding_against_the_free_atom_eV": {"r²SCAN+rVV10": 1.28, "RPBE": 0.66, "PBEsol": 1.21}, "in_r²SCAN+rVV10": {"each_atom's_nearest_in_the_slab_ang": ["C 2.18"], "heights_over_the_clean_slab's_highest_atom_but_H_ang": [2.14], "largest_move_of_a_slab_atom_but_H_ang": 0.07, "bader_charge_e": 0.77, "atoms'_Hirshfeld_moments_muB": [0.0], "moment_of_the_cell_muB": 0.0, "work_function_eV": 3.76}}, "free_atom's_unpaired_electrons": {"r²SCAN+rVV10": 0.0, "RPBE": 0.0, "PBEsol": 0.0}, "bulk_metal_cohesive_energy_eV": {"r²SCAN+rVV10": 1.82, "RPBE": 1.33, "PBEsol": 1.72}, "clean_slab_in_r²SCAN+rVV10": {"work_function_eV": 3.57}, "run_times": ["relaxations with a learned potential, and not DFT, 4 runs (105 to 106 atoms): 1 to 8 s each on one shared H100.", "search for a cluster's structures on the learned potential PET-MAD-S v1.6.0, 2 runs (105 to 106 atoms): 179 to 306 s each on 8 vCPUs (AMD EPYC, Intel Xeon).", "search for a cluster's structures on the learned potential PET-OMat-S v1.0.0, 2 runs (105 to 106 atoms): 76 to 284 s each on 8 vCPUs (Intel Xeon).", "r²SCAN+rVV10 points of a first look at a cluster, in the DFT code, 3 runs (105 to 106 atoms): 11 to 12 s each on one H100.", "r²SCAN+rVV10 points of a first look at a cluster (first steps chosen on PET-MAD-S v1.6.0, corrected to them), in the DFT code, 4 runs (105 to 106 atoms): 19 to 20 s each on one H100.", "r²SCAN+rVV10 points of a first look at a cluster (first steps chosen on PET-OMat-S v1.0.0, corrected to them), in the DFT code, 8 runs (105 to 106 atoms): 18 to 19 s each on one H100.", "r²SCAN+rVV10 points that relax a cluster (first steps chosen on PET-OMat-S v1.0.0, corrected to them), in the DFT code, 4 runs (106 atoms): 23 to 43 s each on one H100.", "r²SCAN+rVV10 points that relax a cluster, with the search for lower states (first steps chosen on PET-MAD-S v1.6.0, corrected to them), in the DFT code, 2 runs (105 to 106 atoms): 61 to 84 s each on one H100.", "RPBE points that relax a cluster, with the search for lower states (first steps chosen on PET-MAD-S v1.6.0, corrected to them), in the DFT code, 2 runs (105 to 106 atoms): 37 to 41 s each on one H100.", "PBEsol points that relax a cluster, with the search for lower states (first steps chosen on PET-MAD-S v1.6.0, corrected to them), in the DFT code, 2 runs (105 to 106 atoms): 37 s each on one H100.", "r²SCAN+rVV10 single points of a cluster lifted off its slab, with the search for lower states, in the DFT code (2 atoms): 9 s on one H100.", "r²SCAN+rVV10 relaxation of a clean slab (104 atoms): 1,177 s on 16 vCPUs (AMD EPYC).", "test of whether clusters break a slab's bonds, on the learned potential PET-MAD-S v1.6.0 (108 atoms): 124 s on 4 vCPUs (AMD EPYC).", "test of whether clusters break a slab's bonds, on the learned potential PET-OMat-S v1.0.0 (108 atoms): 87 s on 4 vCPUs (AMD EPYC).", "drawing of a cluster's random starts, 14 runs (105 to 110 atoms): 2 to 4 s each on 4 vCPUs (AMD EPYC, Intel Xeon).", "r²SCAN+rVV10 points that relax a cluster (first steps chosen on PET-MAD-S v1.6.0, corrected to them), in the DFT code (105 atoms): 23 s on one H100.", "RPBE relaxation of a clean slab, 2 runs (104 atoms): 43 to 928 s each on 16 vCPUs (AMD EPYC, Intel Xeon).", "PBEsol relaxation of a clean slab, 2 runs (104 atoms): 40 to 689 s each on 16 vCPUs (AMD EPYC, Intel Xeon).", "r²SCAN+rVV10 single point of a clean slab, with the search for lower states, in the DFT code (104 atoms): 771 s on 16 vCPUs (AMD EPYC).", "r²SCAN+rVV10 states of a free atom in the DFT code (1 atoms): 36 s on 8 vCPUs (AMD EPYC).", "r²SCAN+rVV10 relaxation of a bulk metal in the DFT code (2 atoms): 15 s on 8 vCPUs (AMD EPYC).", "RPBE single point of a clean slab, with the search for lower states, in the DFT code (104 atoms): 477 s on 16 vCPUs (AMD EPYC).", "RPBE states of a free atom in the DFT code (1 atoms): 7 s on 8 vCPUs (AMD EPYC).", "RPBE relaxation of a bulk metal in the DFT code (2 atoms): 7 s on 8 vCPUs (AMD EPYC).", "PBEsol single point of a clean slab, with the search for lower states, in the DFT code (104 atoms): 476 s on 16 vCPUs (AMD EPYC).", "PBEsol states of a free atom in the DFT code (1 atoms): 6 s on 8 vCPUs (AMD EPYC).", "PBEsol relaxation of a bulk metal in the DFT code (2 atoms): 7 s on 8 vCPUs (AMD EPYC)."]}